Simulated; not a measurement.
{"material": "P-3m1 SrMg₂N₂(10-11) on P6₃mc CdS(11-20)", "family": "junctions of semiconductors and insulators", "design": {"substrate": "CdS", "film": "SrMg2N2", "fit": 1}, "method": "One abrupt interface between two stoichiometric slabs in vacuum, at 0 K, with the film strained to the substrate. Indices are on the axes of each space group's standard setting. Each crystal was relaxed beforehand in r²SCAN+rVV10 in VASP. The learned potential PET-MAD ranked its faces and endings, and with D3 chose the arrangement, and but for magnetic metals and some other magnets set the film's thinning and inner displacements and each slab's far face, which DFT holds as they are. r²SCAN+rVV10 in our DFT code (PAW, 480 eV, dipole correction) relaxed up to 6 Å on each side of the interface, and the same atoms of each slab alone, for up to three pairs of endings. The values are those of the pair with the highest work of separation less the cost of its two cuts, which is the potential's less what the bare slabs gain in DFT. Band edges are those of the unstrained bulk crystals in HSE06, plus any spin–orbit shift from r²SCAN in VASP, lined up by the atoms' potentials in each slab's middle, and followed to the interface along any field there.", "check_against_measurements": {"summary": "The valence offsets were compared with published measurements on 103 pairs, whatever face was measured, and the conduction offsets on 40, many of them derived from measured gaps. They were 0.91 and 0.93 eV off (root mean square). Half of the valence offsets were within 0.38 eV, but 19 missed by over 1 eV, and the worst by 3.9 eV. Sorted afterwards, those with a face that is said to be made neutral by a partly filled plane, or with a warning of a field, did no better than predicting no change, and those with a gap of over 6 eV were about 1.2 eV off. The work and the dipole are unchecked. About a fifth of the library was added after this comparison: most of its magnets, ordered alloys and semimetals, every crystal of over 24 atoms, and those with Pr, Nd or a noble gas.", "properties": {"valence offset": {"bar": "missed, with a mean error in a change of 0.92 eV, against a bar of 0.35 and 1.76 for predicting no change", "least_change_taken_as_resolved": "0.95 eV"}, "conduction offset": {"bar": "missed, with a mean error in a change of 0.70 eV, against a bar of 0.35 and 1.42 for predicting no change", "least_change_taken_as_resolved": "0.95 eV"}}}, "warnings": ["Nothing tests how far the two crystals would react in time, or whether this interface could be grown. Other faces, endings or oxygen contents can give very different values."], "caution": "Some of these results are doubtful; see the notes after them.", "substrate": {"formula": "CdS", "space_group": "P6_3mc", "lattice_lengths_A": [4.149, 4.149, 6.761], "face": "(11-20)", "cells_in_the_ending": 1, "outer_planes_before_relaxing": "Cd₂S₂, Cd₂S₂ at 2.1 Å", "on_the_relaxed_bare_face": "each element's outermost atom lies at a depth of 0.0 Å for S and 0.6 Å for Cd", "hse06_gap_eV": 2.19, "r2scan_rvv10_gap_without_spin_orbit_coupling_eV": 1.59, "spin_orbit_coupling_included": true, "bare_ionisation_energy_eV": 6.67, "bare_electron_affinity_eV": 4.48}, "film": {"formula": "SrMg2N2", "space_group": "P-3m1", "lattice_lengths_A": [3.603, 3.603, 6.334], "face": "(10-11)", "cells_in_the_ending": 1, "outer_planes_before_relaxing": "Mg, SrN₂ at 0.8 Å, Mg at 1.7 Å, Mg at 2.8 Å", "on_the_relaxed_bare_face": "each element's outermost atom lies at a depth of 0.0 Å for Mg, 0.4 Å for Sr and 0.5 Å for N", "note": "The lattice lengths are the unstrained crystal's, and the bare levels the strained film's.", "hse06_gap_eV": 2.95, "r2scan_rvv10_gap_without_spin_orbit_coupling_eV": 2.42, "spin_orbit_coupling_included": true, "bare_ionisation_energy_eV": 3.3, "bare_electron_affinity_eV": 0.36}, "fit": "4 cells of SrMg₂N₂(10-11) on 2 of CdS(11-20), with [1-210] along [1-100], in 97.2 Å² and 212 atoms; the film is strained by −0.3% and −4.2% in the plane and +1.5% along its normal", "values": {"valence_offset_eV": 1.74, "conduction_offset_eV": 2.49, "work_of_separation_J_per_m2": 0.65, "shortest_distance_across_A": 2.18, "interface_dipole_eV": -1.63, "alignment": "staggered (type II), with the lower conduction edge in CdS and the higher valence edge in SrMg₂N₂"}, "standard_errors": {"valence_offset_eV": 0.2, "conduction_offset_eV": 0.2, "interface_dipole_eV": 0.2}, "definitions": {"valence_offset_eV": "The film's valence edge less the substrate's.", "conduction_offset_eV": "The film's conduction edge less the substrate's.", "work_of_separation_J_per_m2": "The energy to part the interface into two relaxed slabs, with the film still strained.", "shortest_distance_across_A": "The shortest distance between an atom of the substrate and one of the film.", "interface_dipole_eV": "How far joining raises the film's levels against the substrate's, from where a common vacuum level puts them.", "standard_errors": "Rough allowances for tied endings, a field in a slab, charge in r²SCAN's bands or a semimetal's gap on the k-mesh. They aren't statistical, and leave out the method's own error."}, "search": ["the learned potential PET-MAD, with D3's dispersion, relaxed 32 placings, and has a work of separation of 0.78 J/m² for this one", "CdS ends, before relaxing and in one cell of its face, in Cd₂S₂, Cd₂S₂ at 2.1 Å", "SrMg₂N₂ ends, before relaxing and in one cell of its face, in Mg, SrN₂ at 0.8 Å, Mg at 1.7 Å, Mg at 2.8 Å"], "other_endings": [], "bonding": "shortest distance across 2.18 Å (N–Cd, the film's atom first); contacts within 1.17 times their covalent radii and 0.7 Å of both atoms' shortest: N–Cd 2.1 per nm² at 2.18–2.33 Å, Mg–S 3.1 per nm² at 2.48–2.73 Å, Mg–Cd 1.0 per nm² at 2.94 Å, Sr–S 2.1 per nm² at 3.01–3.02 Å, Sr–Cd 1.0 per nm² at 3.86 Å", "structure": {"cell_A": [[0.0, 7.187, 0.0], [-13.522, 0.0, 0.0], [0.0, 0.0, 51.2]], "symbols": "Cd Cd S S Cd Cd S S Cd Cd S S Cd Cd S S Cd Cd S S Cd Cd S S Cd Cd S S Cd Cd S S Cd Cd S S Cd Cd S S Cd Cd S S Cd Cd S S Cd Cd S S Cd Cd S S Cd Cd S S Cd Cd S S Cd Cd S S Cd Cd S S Mg N Sr N Mg Mg N Sr N Mg Mg N Sr N Mg Mg N Sr N Mg Mg N Sr N Mg Mg N Sr N Mg Mg N Sr N Mg Mg N Sr N Mg Mg N Sr N Mg Mg N Sr N Mg Mg N Sr N Mg Mg N Sr N Mg Mg N Sr N Mg Mg N Sr N Mg Mg N Sr N Mg Mg N Sr N Mg Mg N Sr N Mg Mg N Sr N Mg Mg N Sr N Mg Mg N Sr N Mg Mg N Sr N Mg Mg N Sr N Mg Mg N Sr N Mg Mg N Sr N Mg Mg N Sr N Mg Mg N Sr N Mg Mg N Sr N Mg Mg N Sr N Mg", "substrate_atoms": 72, "positions_from_the_learned_potential_A": [[-7.09, 4.38, 7.5], [-3.71, 2.8, 7.5], [-2.64, 4.92, 6.89], [-6.02, 2.27, 6.88], [-6.77, 1.17, 9.01], [-3.39, 6.02, 9.01], [-2.57, 1.24, 9.11], [-5.96, 5.95, 9.11], [-6.78, 4.77, 11.2], [-3.4, 2.42, 11.2], [-2.57, 4.81, 11.13], [-5.95, 2.37, 11.13], [-6.76, 1.2, 13.22], [-3.38, 5.99, 13.22], [-2.54, 1.2, 13.22], [-5.92, 5.99, 13.22], [-6.76, 4.79, 15.3], [-3.38, 2.4, 15.3], [-2.54, 4.79, 15.3], [-5.92, 2.4, 15.3], [-6.76, 1.2, 17.37], [-3.38, 5.99, 17.37], [-2.54, 1.2, 17.37], [-5.92, 5.99, 17.37], [-6.82, 4.88, 19.46], [-3.4, 2.47, 19.31], [-2.53, 4.82, 19.46], [-5.93, 2.5, 19.41], [-6.69, 1.34, 21.48], [-3.4, 6.02, 21.5], [-2.53, 1.19, 21.38], [-5.96, 6.07, 21.58], [-6.94, 5.72, 23.83], [-3.7, 2.74, 22.86], [-2.64, 4.82, 23.59], [-5.95, 2.38, 23.67], [-0.33, 4.38, 7.5], [-10.47, 2.8, 7.5], [-9.4, 4.92, 6.89], [-12.78, 2.27, 6.88], [-0.01, 1.17, 9.01], [-10.15, 6.02, 9.01], [-9.33, 1.24, 9.11], [-12.72, 5.95, 9.11], [-0.02, 4.77, 11.2], [-10.16, 2.42, 11.2], [-9.33, 4.81, 11.13], [-12.71, 2.37, 11.13], [-13.52, 1.2, 13.22], [-10.14, 5.99, 13.22], [-9.3, 1.2, 13.22], [-12.68, 5.99, 13.22], [-13.52, 4.79, 15.3], [-10.14, 2.4, 15.3], [-9.3, 4.79, 15.3], [-12.68, 2.4, 15.3], [-13.52, 1.2, 17.37], [-10.14, 5.99, 17.37], [-9.3, 1.2, 17.37], [-12.68, 5.99, 17.37], [-13.5, 4.79, 19.46], [-10.12, 2.45, 19.36], [-9.36, 4.87, 19.52], [-12.67, 2.39, 19.44], [-13.51, 1.04, 21.38], [-10.32, 6.18, 21.48], [-9.24, 1.29, 21.5], [-12.82, 5.82, 21.72], [-0.15, 4.4, 23.86], [-10.26, 3.04, 22.91], [-9.47, 5.2, 23.67], [-12.53, 2.21, 23.39], [-13.1, 2.4, 44.32], [-12.15, 0.6, 43.79], [-10.06, 2.4, 43.88], [-1.44, 2.4, 43.37], [-0.53, 0.6, 42.69], [-11.64, 0.61, 41.69], [-10.73, 2.4, 40.97], [-2.04, 2.4, 40.8], [-0.05, 0.61, 40.63], [-12.63, 2.4, 39.98], [-10.31, 2.4, 38.81], [-9.38, 0.61, 38.11], [-0.66, 0.61, 37.98], [-12.23, 2.4, 37.85], [-11.3, 0.61, 37.15], [-8.99, 0.61, 35.97], [-1.3, 0.61, 35.27], [-12.87, 2.4, 35.14], [-10.91, 0.61, 35.01], [-9.98, 2.41, 34.31], [-0.91, 0.61, 33.13], [-13.5, 2.4, 32.43], [-11.55, 0.61, 32.3], [-9.59, 2.4, 32.17], [-1.9, 2.41, 31.47], [-13.11, 2.42, 30.28], [-12.16, 0.63, 29.69], [-10.17, 2.42, 29.48], [-1.48, 2.42, 29.29], [-0.58, 0.61, 28.59], [-11.67, 0.66, 27.65], [-10.73, 2.4, 26.9], [-2.2, 2.41, 26.34], [-0.05, 0.63, 26.57], [-12.56, 2.31, 25.84], [-6.34, 4.2, 44.32], [-5.39, 2.4, 43.79], [-3.3, 4.2, 43.88], [-8.21, 4.2, 43.37], [-7.29, 2.4, 42.69], [-4.88, 2.4, 41.69], [-3.97, 4.2, 40.97], [-8.8, 4.2, 40.8], [-6.81, 2.4, 40.63], [-5.87, 4.2, 39.98], [-3.55, 4.2, 38.81], [-2.62, 2.4, 38.11], [-7.43, 2.4, 37.98], [-5.47, 4.2, 37.85], [-4.54, 2.41, 37.15], [-2.23, 2.4, 35.97], [-8.06, 2.4, 35.27], [-6.11, 4.2, 35.14], [-4.15, 2.4, 35.01], [-3.22, 4.2, 34.31], [-7.67, 2.4, 33.13], [-6.74, 4.2, 32.43], [-4.78, 2.4, 32.3], [-2.83, 4.2, 32.17], [-8.66, 4.2, 31.47], [-6.33, 4.17, 30.29], [-5.39, 2.38, 29.71], [-3.41, 4.22, 29.44], [-8.24, 4.2, 29.32], [-7.38, 2.36, 28.62], [-4.97, 2.36, 27.67], [-4.01, 4.14, 26.96], [-8.85, 4.15, 26.4], [-6.86, 2.36, 26.64], [-5.75, 3.96, 25.81], [-13.1, 5.99, 44.32], [-12.15, 4.2, 43.79], [-10.06, 6.0, 43.88], [-1.44, 5.99, 43.37], [-0.53, 4.2, 42.69], [-11.64, 4.2, 41.69], [-10.73, 6.0, 40.97], [-2.04, 6.0, 40.8], [-0.05, 4.2, 40.63], [-12.63, 6.0, 39.98], [-10.31, 6.0, 38.81], [-9.38, 4.2, 38.11], [-0.66, 4.2, 37.98], [-12.23, 6.0, 37.85], [-11.3, 4.2, 37.15], [-8.99, 4.2, 35.97], [-1.3, 4.2, 35.27], [-12.87, 6.0, 35.14], [-10.91, 4.2, 35.01], [-9.98, 6.0, 34.31], [-0.91, 4.2, 33.13], [-13.5, 6.0, 32.43], [-11.55, 4.2, 32.3], [-9.59, 6.0, 32.17], [-1.9, 6.0, 31.47], [-13.1, 6.0, 30.29], [-12.18, 4.2, 29.58], [-10.2, 6.0, 29.47], [-1.47, 6.0, 29.32], [-0.57, 4.22, 28.56], [-11.65, 4.2, 27.5], [-10.74, 6.05, 26.99], [-2.18, 6.05, 26.28], [-13.5, 4.26, 26.26], [-12.55, 6.14, 25.98], [-6.34, 0.6, 44.32], [-5.39, 5.99, 43.79], [-3.3, 0.61, 43.88], [-8.21, 0.6, 43.37], [-7.29, 5.99, 42.69], [-4.88, 6.0, 41.69], [-3.97, 0.61, 40.97], [-8.8, 0.61, 40.8], [-6.81, 6.0, 40.63], [-5.87, 0.61, 39.98], [-3.55, 0.61, 38.81], [-2.62, 6.0, 38.11], [-7.43, 6.0, 37.98], [-5.47, 0.61, 37.85], [-4.54, 6.0, 37.15], [-2.23, 6.0, 35.97], [-8.06, 6.0, 35.27], [-6.11, 0.61, 35.14], [-4.15, 6.0, 35.01], [-3.22, 0.61, 34.31], [-7.67, 6.0, 33.13], [-6.74, 0.61, 32.43], [-4.78, 6.0, 32.3], [-2.83, 0.61, 32.17], [-8.66, 0.61, 31.47], [-6.32, 0.61, 30.32], [-5.44, 6.0, 29.56], [-3.42, 0.58, 29.44], [-8.25, 0.59, 29.37], [-7.37, 6.01, 28.71], [-4.96, 5.98, 27.42], [-4.01, 0.62, 26.88], [-9.0, 0.59, 26.17], [-6.68, 5.97, 26.01], [-5.79, 0.78, 25.75]], "relaxed_positions_A": [[-7.09, 4.38, 7.5], [-3.71, 2.8, 7.5], [-2.64, 4.92, 6.89], [-6.02, 2.27, 6.88], [-6.77, 1.17, 9.01], [-3.39, 6.02, 9.01], [-2.57, 1.24, 9.11], [-5.96, 5.95, 9.11], [-6.78, 4.77, 11.2], [-3.4, 2.42, 11.2], [-2.57, 4.81, 11.13], [-5.95, 2.37, 11.13], [-6.76, 1.2, 13.22], [-3.38, 5.99, 13.22], [-2.54, 1.2, 13.22], [-5.92, 5.99, 13.22], [-6.76, 4.79, 15.3], [-3.38, 2.4, 15.3], [-2.54, 4.79, 15.3], [-5.92, 2.4, 15.3], [-6.76, 1.2, 17.37], [-3.38, 5.99, 17.37], [-2.54, 1.2, 17.37], [-5.92, 5.99, 17.37], [-6.82, 4.88, 19.49], [-3.38, 2.46, 19.36], [-2.53, 4.83, 19.44], [-5.92, 2.5, 19.38], [-6.69, 1.34, 21.47], [-3.39, 6.03, 21.5], [-2.52, 1.21, 21.41], [-5.94, 6.09, 21.55], [-6.9, 5.67, 23.84], [-3.73, 2.76, 22.9], [-2.62, 4.84, 23.57], [-6.01, 2.44, 23.64], [-0.33, 4.38, 7.5], [-10.47, 2.8, 7.5], [-9.4, 4.92, 6.89], [-12.78, 2.27, 6.88], [-0.01, 1.17, 9.01], [-10.15, 6.02, 9.01], [-9.33, 1.24, 9.11], [-12.72, 5.95, 9.11], [-0.02, 4.77, 11.2], [-10.16, 2.42, 11.2], [-9.33, 4.81, 11.13], [-12.71, 2.37, 11.13], [-13.52, 1.2, 13.22], [-10.14, 5.99, 13.22], [-9.3, 1.2, 13.22], [-12.68, 5.99, 13.22], [-13.52, 4.79, 15.3], [-10.14, 2.4, 15.3], [-9.3, 4.79, 15.3], [-12.68, 2.4, 15.3], [-13.52, 1.2, 17.37], [-10.14, 5.99, 17.37], [-9.3, 1.2, 17.37], [-12.68, 5.99, 17.37], [-13.49, 4.79, 19.5], [-10.14, 2.46, 19.37], [-9.35, 4.86, 19.5], [-12.68, 2.38, 19.42], [-13.51, 1.03, 21.4], [-10.31, 6.15, 21.5], [-9.24, 1.26, 21.44], [-12.8, 5.81, 21.72], [-0.14, 4.41, 23.93], [-10.23, 2.94, 22.99], [-9.41, 5.14, 23.63], [-12.54, 2.2, 23.38], [-13.09, 2.41, 44.36], [-12.14, 0.61, 43.83], [-10.05, 2.41, 43.92], [-1.44, 2.41, 43.41], [-0.52, 0.61, 42.73], [-11.64, 0.62, 41.73], [-10.72, 2.41, 41.01], [-2.04, 2.41, 40.84], [-0.05, 0.62, 40.67], [-12.63, 2.41, 40.02], [-10.31, 2.41, 38.85], [-9.37, 0.62, 38.15], [-0.66, 0.62, 38.02], [-12.23, 2.41, 37.89], [-11.3, 0.62, 37.19], [-8.99, 0.62, 36.01], [-1.29, 0.62, 35.31], [-12.86, 2.41, 35.18], [-10.91, 0.62, 35.05], [-9.98, 2.42, 34.35], [-0.9, 0.62, 33.17], [-13.49, 2.42, 32.47], [-11.54, 0.62, 32.34], [-9.59, 2.41, 32.21], [-1.9, 2.42, 31.51], [-13.1, 2.42, 30.32], [-12.15, 0.64, 29.71], [-10.17, 2.43, 29.52], [-1.49, 2.43, 29.3], [-0.57, 0.61, 28.62], [-11.66, 0.67, 27.68], [-10.71, 2.41, 26.92], [-2.16, 2.42, 26.42], [-0.05, 0.64, 26.58], [-12.54, 2.3, 25.86], [-6.33, 4.21, 44.36], [-5.38, 2.41, 43.83], [-3.29, 4.21, 43.92], [-8.2, 4.21, 43.41], [-7.28, 2.41, 42.73], [-4.88, 2.41, 41.73], [-3.96, 4.21, 41.01], [-8.8, 4.21, 40.84], [-6.81, 2.41, 40.67], [-5.87, 4.21, 40.02], [-3.54, 4.21, 38.85], [-2.61, 2.42, 38.15], [-7.42, 2.41, 38.02], [-5.47, 4.21, 37.89], [-4.54, 2.42, 37.19], [-2.22, 2.41, 36.01], [-8.05, 2.42, 35.31], [-6.1, 4.21, 35.18], [-4.15, 2.41, 35.05], [-3.22, 4.21, 34.35], [-7.67, 2.41, 33.17], [-6.73, 4.21, 32.47], [-4.78, 2.41, 32.34], [-2.83, 4.21, 32.21], [-8.66, 4.21, 31.51], [-6.31, 4.18, 30.34], [-5.38, 2.4, 29.74], [-3.41, 4.23, 29.48], [-8.24, 4.21, 29.36], [-7.35, 2.39, 28.66], [-4.95, 2.37, 27.7], [-4.0, 4.16, 26.99], [-8.86, 4.18, 26.43], [-6.84, 2.38, 26.66], [-5.73, 3.98, 25.87], [-13.09, 6.0, 44.36], [-12.14, 4.21, 43.83], [-10.05, 6.01, 43.92], [-1.44, 6.0, 43.41], [-0.52, 4.21, 42.73], [-11.64, 4.21, 41.73], [-10.72, 6.01, 41.01], [-2.04, 6.01, 40.84], [-0.05, 4.21, 40.67], [-12.63, 6.01, 40.02], [-10.31, 6.01, 38.85], [-9.37, 4.21, 38.15], [-0.66, 4.21, 38.02], [-12.23, 6.01, 37.89], [-11.3, 4.21, 37.19], [-8.99, 4.21, 36.01], [-1.29, 4.21, 35.31], [-12.86, 6.01, 35.18], [-10.91, 4.21, 35.05], [-9.98, 6.01, 34.35], [-0.9, 4.21, 33.17], [-13.49, 6.01, 32.47], [-11.54, 4.21, 32.34], [-9.59, 6.01, 32.21], [-1.9, 6.01, 31.51], [-13.1, 6.02, 30.33], [-12.18, 4.21, 29.61], [-10.2, 6.0, 29.51], [-1.48, 6.01, 29.35], [-0.57, 4.24, 28.64], [-11.65, 4.21, 27.53], [-10.73, 6.05, 27.03], [-2.19, 6.05, 26.31], [-13.48, 4.26, 26.24], [-12.52, 6.15, 26.0], [-6.33, 0.61, 44.36], [-5.38, 6.0, 43.83], [-3.29, 0.62, 43.92], [-8.2, 0.61, 43.41], [-7.28, 6.0, 42.73], [-4.88, 6.01, 41.73], [-3.96, 0.62, 41.01], [-8.8, 0.62, 40.84], [-6.81, 6.01, 40.67], [-5.87, 0.62, 40.02], [-3.54, 0.62, 38.85], [-2.61, 6.01, 38.15], [-7.42, 6.01, 38.02], [-5.47, 0.62, 37.89], [-4.54, 6.01, 37.19], [-2.22, 6.01, 36.01], [-8.05, 6.01, 35.31], [-6.1, 0.62, 35.18], [-4.15, 6.01, 35.05], [-3.22, 0.62, 34.35], [-7.67, 6.01, 33.17], [-6.73, 0.62, 32.47], [-4.78, 6.01, 32.34], [-2.83, 0.62, 32.21], [-8.66, 0.62, 31.51], [-6.31, 0.64, 30.36], [-5.44, 6.01, 29.6], [-3.4, 0.59, 29.48], [-8.25, 0.61, 29.38], [-7.37, 6.01, 28.82], [-4.96, 6.0, 27.47], [-3.99, 0.63, 26.91], [-8.92, 0.61, 26.35], [-6.65, 5.98, 25.98], [-5.76, 0.79, 25.77]], "largest_force_eV_per_A": 0.022}, "notes_on_the_results": {"warnings": ["In the slab of SrMg₂N₂, the elements' potentials have shifted from the bulk's by amounts that differ by 0.34 eV, and their mean places its edges.", "In r²SCAN's narrower gaps the two crystals' bands overlap, so charge that passes between them may make the offsets too small."]}, "run_times": ["structure search with the learned potential PET-MAD and D3 (212 atoms): 437 s on 16 vCPUs (AMD EPYC).", "r²SCAN+rVV10 potentials and edges of a bulk crystal in our DFT code, 2 runs (4 to 5 atoms): 5 to 6 s each on 16 vCPUs (AMD EPYC, Intel Xeon).", "HSE06 band edges of a bulk crystal in our DFT code, 2 runs (4 to 5 atoms): 9 to 23 s each on 16 vCPUs (Intel Xeon).", "r²SCAN+rVV10 relaxation of a slab in our DFT code, 3 runs (72 to 212 atoms): 29 to 1,427 s each on 16 vCPUs (AMD EPYC, Intel Xeon).", "r²SCAN+rVV10 single point of a slab in our DFT code, 3 runs (72 to 212 atoms): 38 to 726 s each on 16 vCPUs (AMD EPYC, Intel Xeon)."]}